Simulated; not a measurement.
{"series": "Competing phases: rock-salt BaO with n times 1 Mg for Ba, with its cations in a quasi-random order, stress-free", "what_changes": "the share", "about": "These values are gathered from the members' own records, and the series may have further members that aren't given here. A pair of members is compared in the methods that have both. The methods disagree on it if two put it in opposite orders, each by more than any stated margin, and it's otherwise too close to tell if one is within that margin. Signs are counted likewise. A percentage is null where the mean size is within the margin. Agreement between methods doesn't show that they're right.", "quantities": [{"quantity": "its energy over the compounds into which it could split, in meV per formula unit", "methods_and_checks": ["DFT in VASP at 0 K, in small ordered cells, from structures that the learned potential PET-MAD proposed. Each functional has its own relaxations, but for HSE06, which is on the r²SCAN+rVV10 structures. For such cells it has no check against measurements. A doped cell is one arrangement in one shape of cell, either of which can decide the sign of a change."], "members": [{"member": "n = 1 in 16 formula units, Ba₁₅MgO₁₆", "r²SCAN+rVV10": 107.3, "PBEsol": 90.4, "LDA": 96.4, "HSE06": 96.1}, {"member": "n = 2 in 16 formula units, Ba₁₄Mg₂O₁₆", "r²SCAN+rVV10": 205.2, "PBEsol": 174.4, "LDA": 187.1, "HSE06": 183.7}, {"member": "n = 4 in 16 formula units, Ba₁₂Mg₄O₁₆", "note": "From some starts the learned potential relaxed the rock-salt cell into another structure, which it put about 74 meV per formula unit lower, so that cell is probably only metastable. The rock-salt cell is partly rebuilt, since its framework has 4 bonds that the ideal phase lacks. The rock-salt cell is far from the ideal phase, since no element of its cations has a mean coordination of over 4.7.", "r²SCAN+rVV10": 326.6, "PBEsol": 267.5, "LDA": 293.1, "HSE06": 282.1}], "agreement": {"margin": 1.5, "all methods": {"on_each_member's_sign": {"agree": 3, "disagree": 0}, "on_each_pair's_order": {"agree": 3, "disagree": 0}}, "PBEsol against r²SCAN+rVV10": {"on_each_member's_sign": {"agree": 3, "disagree": 0}, "on_each_pair's_order": {"agree": 3, "disagree": 0}, "mean_difference": -35.6, "mean_absolute_difference_as_percent_of_the_mean_size": 16.7, "mean_absolute_difference_in_changes_between_members_as_percent_of_their_mean_size": 19.2}, "LDA against r²SCAN+rVV10": {"on_each_member's_sign": {"agree": 3, "disagree": 0}, "on_each_pair's_order": {"agree": 3, "disagree": 0}, "mean_difference": -20.8, "mean_absolute_difference_as_percent_of_the_mean_size": 9.8, "mean_absolute_difference_in_changes_between_members_as_percent_of_their_mean_size": 10.3}, "HSE06 against r²SCAN+rVV10": {"on_each_member's_sign": {"agree": 3, "disagree": 0}, "on_each_pair's_order": {"agree": 3, "disagree": 0}, "mean_difference": -25.7, "mean_absolute_difference_as_percent_of_the_mean_size": 12.1, "mean_absolute_difference_in_changes_between_members_as_percent_of_their_mean_size": 15.2}}}]}